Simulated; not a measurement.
{"property": "nucleation of a metal on a surface: a small cluster, flat against heaped", "metal": "Mo", "atoms": 2, "substrate": "bare Si(100), with buckled dimers (p(2×2))", "series": ["Mo clusters on bare Si(100), with buckled dimers (p(2×2)), by the number of atoms", "Clusters of 2 atoms on bare Si(100), with buckled dimers (p(2×2)), by the metal", "Clusters of 2 Mo atoms, by the substrate"], "slab": "The slab was cut from the bulk crystal, with 7 atomic layers and an H-capped back. The lowest 2 layers and their H are held. Its cell has 72 atoms. The p(2×2) buckling stands in for the real face's closely related c(4×2).", "method": "Plane-wave PAW DFT, with a dipole correction, a 2×2 k-mesh shifted off Γ and 0.03 eV of Gaussian smearing, from which the energies are extrapolated to none. r²SCAN+rVV10 (cutoff 510 eV) chose the structures. PBEsol (510 eV) and rev-vdW-DF2 (510 eV) relaxed those again wherever they give a value, with no wider search. All are on r²SCAN+rVV10's lattice. HSE06+D3(BJ) (510 eV) gives single points on r²SCAN+rVV10's structures. In the DFT code each final energy had a search for lower electronic states with collinear spins, which doesn't try every magnetic order. There is no spin–orbit, zero-point or thermal term, and no vibrations were calculated. The free atom is in each method's lowest state, which needn't be the real atom's.", "search": "The learned potentials PET-MAD-S v1.6.0 and PET-OMat-S v1.0.0 (with D3) and a third one relaxed 406 random, grown and altered starts, some of them as deep as the lone adatom, and any that split or came within 4.3 Å of its periodic image was dropped. r²SCAN+rVV10 at 450 eV on a 1×1 k-mesh shifted off Γ began to relax 19 of their low structures, and went on with 6, of which 3 had the full settings. A potential also chose some of the relaxations' steps, but every structure here ends on DFT's own forces (at most 0.06 eV/Å, or 0.08 in the other relaxed methods).", "definitions": "A cluster is heaped if an atom sits on top of others, or stands over 1.2 Å above one and clearly further from the slab, so an upright one counts. Any other is called flat, and can be tilted, puckered or even three-dimensional. Either may be a saddle. One under which a bond of the slab has parted counts apart, as reacted. Reactions, alloying and defects weren't searched for. But for their difference, the energies are of the lower of flat and heaped, and a positive binding is a gain.", "known_errors": "This method missed our own marks against measurements. In r²SCAN+rVV10, dimers' binding on metals had a median error of 47% (0.09 eV; always guessing the measured median gives 34%), too strong in 6 of 14, with the right sign in 10 of 11 changes over 0.1 eV. Lone atoms' binding, nearly all on metals, had a median error of 26% (0.53 eV; always guessing the measured median gives 15%), too strong in 21 of 26, with the right sign in 48 of 62 changes over 0.1 eV. Whether the flat cluster of six is the lower gave the observed wetting in 50 of 59 pairs, and wrongly said 'wets' in 9 and 'does not wet' in 0, while guessing that metals alone are wetted gets 50. No nitride, silica or passivated face was among these. A search of twice the effort from another seed, on 25 random pairs of this sort, ended over 0.1 eV lower for 8 of 129 structures and as much higher for 1 (by at most 1.2 eV, or 11% of that one's binding against free atoms). It found 6 forms that the first hadn't, and missed 3. With a denser mesh (and a metal one layer thicker) or a wider sheet, the binding per atom of 12 clusters of four against free atoms moved by at most 0.09 eV (2%). Heaped less flat moved by at most 0.11 eV (10% of its mean size), but for one case whose new search missed the lowest heap, by 2.0 eV.", "doubts": ["Some of these results are doubtful; see the notes after them."], "energies_eV": {"heaped less flat, for the whole cluster (positive if flat is lower)": {"r²SCAN+rVV10": 1.3, "PBEsol": 1.08, "rev-vdW-DF2": 1.02, "HSE06+D3(BJ)": 1.14}, "binding per atom, against lone adatoms": {"r²SCAN+rVV10": 0.46, "PBEsol": -0.1, "rev-vdW-DF2": 0.12, "HSE06+D3(BJ)": 0.7}, "binding of the last atom, against a lone adatom": {"r²SCAN+rVV10": 0.92, "PBEsol": -0.2, "rev-vdW-DF2": 0.24, "HSE06+D3(BJ)": 1.39}, "energy per atom over the bulk metal": {"r²SCAN+rVV10": 1.43, "PBEsol": 1.6, "rev-vdW-DF2": 1.66}, "binding per atom, against free atoms": {"r²SCAN+rVV10": 4.56, "PBEsol": 5.52, "rev-vdW-DF2": 5.1, "HSE06+D3(BJ)": 4.45}}, "agreement_on_the_sign": {"heaped less flat, for the whole cluster (positive if flat is lower)": "all 4 methods agree", "binding per atom, against lone adatoms": "the methods disagree"}, "reacted_over_the_lowest_intact_in_r²SCAN+rVV10_eV": -0.26, "structures_in_r²SCAN+rVV10": {"surface_cell_ang": [[10.87, 0.0], [0.0, 10.87]], "flat": {"shape": "a line", "raised_atoms": 0, "distances_between_neighbours_ang": [2.21], "each_atom's_nearest_in_the_slab_ang": ["Si 2.56, Si 2.56, Si 2.68, Si 2.68, Si 2.91", "Si 2.56, Si 2.56, Si 2.68, Si 2.68, Si 2.91"], "heights_over_the_clean_slab's_highest_atom_but_H_ang": [-0.19, -0.19], "largest_move_of_a_slab_atom_but_H_ang": 0.76, "bader_charge_e": 0.96, "atoms'_Hirshfeld_moments_muB": [1.1, -1.1], "moment_of_the_cell_muB": 0.0, "highest_filled_and_lowest_empty_level_on_the_mesh_from_the_vacuum_eV": [-5.13, -4.45], "binding_within_the_cluster_lifted_off_and_frozen_eV": 2.32, "binding_of_that_frozen_cluster_to_the_slab_eV": 6.8, "distance_to_its_periodic_image_ang": 9.4, "atoms_from_its_middle_ang": ["Mo -0.78 -0.78 0.00", "Mo 0.78 0.78 0.00"], "nearest_slab_atoms_ang": ["Si 0.37 -3.07 0.05", "Si -0.37 3.07 0.05", "Si -3.07 0.37 0.05", "Si 3.07 -0.37 0.05", "Si 1.41 -1.41 -1.40", "Si -1.41 1.41 -1.40", "Si 0.00 0.00 -2.69"]}, "heaped": {"shape": "a line", "raised_atoms": 1, "distances_between_neighbours_ang": [2.16], "each_atom's_nearest_in_the_slab_ang": ["Si 2.62, Si 2.64", "Si 2.59, Si 2.59, Si 2.71, Si 2.79, Si 2.79, Si 2.79"], "heights_over_the_clean_slab's_highest_atom_but_H_ang": [0.96, -1.2], "largest_move_of_a_slab_atom_but_H_ang": 0.87, "bader_charge_e": 0.9, "atoms'_Hirshfeld_moments_muB": [2.1, -0.7], "moment_of_the_cell_muB": 2.0, "highest_filled_and_lowest_empty_level_on_the_mesh_from_the_vacuum_eV": [-4.79, -4.32], "binding_within_the_cluster_lifted_off_and_frozen_eV": 2.41, "binding_of_that_frozen_cluster_to_the_slab_eV": 5.41, "distance_to_its_periodic_image_ang": 10.9, "atoms_from_its_middle_ang": ["Mo -0.01 0.01 1.08", "Mo 0.01 -0.01 -1.08"], "nearest_slab_atoms_ang": ["Si 1.43 1.43 -2.70", "Si -1.43 -1.43 -2.70", "Si 1.72 -1.72 0.14", "Si -1.76 1.76 0.17", "Si 0.06 -2.78 -1.34", "Si 2.78 -0.06 -1.34", "Si -2.77 0.14 -1.37", "Si -0.14 2.77 -1.37", "Si 0.00 0.00 -4.06"]}, "reacted": {"shape": "a line", "distances_between_neighbours_ang": [3.0], "each_atom's_nearest_in_the_slab_ang": ["Si 2.42, Si 2.44, Si 2.47, Si 2.48, Si 2.56, Si 2.59", "Si 2.42, Si 2.44, Si 2.47, Si 2.48, Si 2.56, Si 2.59"], "heights_over_the_clean_slab's_highest_atom_but_H_ang": [-0.33, -0.33], "slab_bonds_parted": {"Si–Si": 1}, "largest_move_of_a_slab_atom_but_H_ang": 1.16, "atoms'_Hirshfeld_moments_muB": [0.0, 0.0], "moment_of_the_cell_muB": 0.0, "highest_filled_and_lowest_empty_level_on_the_mesh_from_the_vacuum_eV": [-5.08, -4.57], "distance_to_its_periodic_image_ang": 9.0, "atoms_from_its_middle_ang": ["Mo -1.06 -1.06 0.00", "Mo 1.06 1.06 0.00"], "nearest_slab_atoms_ang": ["Si 0.04 2.82 -1.31", "Si -2.82 -0.04 -1.31", "Si -0.02 -2.86 -1.27", "Si 2.86 0.02 -1.27", "Si -1.39 1.39 0.16", "Si 1.39 -1.39 0.18", "Si 1.77 3.52 0.16", "Si -3.52 -1.77 0.16", "Si -1.74 -3.56 0.23", "Si 3.56 1.74 0.23", "Si -1.29 -1.33 -2.62", "Si 1.33 1.29 -2.62"]}}, "states_in_HSE06+D3(BJ)": {"flat": {"moment_of_the_cell_muB": 0.0, "highest_filled_and_lowest_empty_level_on_the_mesh_from_the_vacuum_eV": [-5.25, -4.26]}, "heaped": {"moment_of_the_cell_muB": 2.0, "highest_filled_and_lowest_empty_level_on_the_mesh_from_the_vacuum_eV": [-4.9, -4.12]}, "clean slab": {"band_edges_from_the_vacuum_on_a_2x2_mesh_through_Gamma_eV": [-5.52, -4.79]}, "D3's_part_of_heaped_less_flat_which_can_jump_with_coordination_eV": 0.15}, "lone_adatom": {"binding_against_the_free_atom_eV": {"r²SCAN+rVV10": 4.1, "PBEsol": 5.61, "rev-vdW-DF2": 4.98, "HSE06+D3(BJ)": 3.76}, "in_r²SCAN+rVV10": {"each_atom's_nearest_in_the_slab_ang": ["Si 2.38, Si 2.38, Si 2.41, Si 2.41, Si 2.50, Si 2.50"], "heights_over_the_clean_slab's_highest_atom_but_H_ang": [0.08], "largest_move_of_a_slab_atom_but_H_ang": 0.54, "bader_charge_e": 0.29, "atoms'_Hirshfeld_moments_muB": [1.1], "moment_of_the_cell_muB": 2.0, "highest_filled_and_lowest_empty_level_on_the_mesh_from_the_vacuum_eV": [-4.81, -4.6]}}, "free_atom's_unpaired_electrons": {"r²SCAN+rVV10": 6.0, "PBEsol": 6.0, "rev-vdW-DF2": 6.0, "HSE06+D3(BJ)": 6.0}, "bulk_metal_cohesive_energy_eV": {"r²SCAN+rVV10": 5.99, "PBEsol": 7.12, "rev-vdW-DF2": 6.76}, "clean_slab_in_r²SCAN+rVV10": {"band_edges_from_the_vacuum_on_a_2x2_mesh_through_Gamma_eV": [-5.36, -4.98]}, "notes_on_the_results": {"doubts": ["Under the flat cluster, a slab atom over 4.5 Å away moved by 0.4 Å, so its energy may include a change of the surface itself.", "Under the heaped cluster, a slab atom over 4.5 Å away moved by 0.5 Å, so its energy may include a change of the surface itself.", "An atom of the heaped cluster lies 1.2 Å below the slab's highest atom but H, and so in the surface or a hollow of it.", "The lone adatom is only metastable. A separate search found one that stretches or opens a bond of the surface, and is more strongly bound by 1.54 eV in r²SCAN+rVV10 (27% of its binding).", "With 2 Mo a reacted structure lies lower in r²SCAN+rVV10, so the intact ones that the energies use are only metastable.", "The program questioned the state or energy of the lone adatom in HSE06+D3(BJ) (changed_filling, dispersion_reference_change), the heaped cluster in HSE06+D3(BJ) (dispersion_reference_change) and the clean slab in HSE06+D3(BJ) (dispersion_reference_change)."]}, "run_times": ["relaxations with a learned potential, and not DFT, 5 runs (73 to 74 atoms): 1 to 9 s each on one shared H100.", "search for a cluster's structures on the learned potential PET-MAD-S v1.6.0, 2 runs (73 to 74 atoms): 285 to 561 s each on 8 vCPUs (AMD EPYC).", "search for a cluster's structures on the learned potential PET-OMat-S v1.0.0, 2 runs (73 to 74 atoms): 305 to 341 s each on 8 vCPUs (AMD EPYC).", "r²SCAN+rVV10 points of a first look at a cluster, in the DFT code, 10 runs (73 to 74 atoms): 83 to 290 s each on 8 vCPUs (AMD EPYC).", "r²SCAN+rVV10 points of a first look at a cluster (first steps chosen on PET-MAD-S v1.6.0, corrected to them), in the DFT code, 8 runs (73 to 74 atoms): 107 to 197 s each on 8 vCPUs (AMD EPYC).", "r²SCAN+rVV10 points of a first look at a cluster (first steps chosen on PET-OMat-S v1.0.0, corrected to them), in the DFT code, 8 runs (73 to 74 atoms): 80 to 284 s each on 8 vCPUs (AMD EPYC).", "r²SCAN+rVV10 points that relax a cluster (first steps chosen on PET-MAD-S v1.6.0, corrected to them), in the DFT code (74 atoms): 303 s on 8 vCPUs (AMD EPYC).", "r²SCAN+rVV10 points that relax a cluster, in the DFT code, 4 runs (73 to 74 atoms): 19 to 115 s each on 8 vCPUs (AMD EPYC).", "r²SCAN+rVV10 points that relax a cluster (first steps chosen on PET-OMat-S v1.0.0, corrected to them), in the DFT code, 5 runs (73 to 74 atoms): 66 to 513 s each on 8 vCPUs (AMD EPYC).", "r²SCAN+rVV10 points that relax a cluster, with the search for lower states, in the DFT code, 2 runs (74 atoms): 352 to 440 s each on 16 vCPUs (AMD EPYC).", "r²SCAN+rVV10 points that relax a cluster, with the search for lower states (first steps chosen on PET-OMat-S v1.0.0, corrected to them), in the DFT code, 2 runs (73 to 74 atoms): 189 to 321 s each on 16 vCPUs (AMD EPYC).", "search for a cluster's structures at the lone adatom's depth, on the learned potential PET-MAD-S v1.6.0, 2 runs (74 atoms): 87 s each on 16 vCPUs (AMD EPYC).", "search for a cluster's structures at the lone adatom's depth, on the learned potential PET-OMat-S v1.0.0, 2 runs (74 atoms): 74 to 83 s each on 16 vCPUs (AMD EPYC).", "r²SCAN+rVV10 points of a first look at a cluster (first steps chosen on PET-MAD-S v1.6.0, corrected to them), in the DFT code (74 atoms): 29 s on one H100.", "PBEsol points that relax a cluster, with the search for lower states, in the DFT code, 2 runs (74 atoms): 105 to 161 s each on 16 vCPUs (AMD EPYC).", "rev-vdW-DF2 points that relax a cluster, with the search for lower states, in the DFT code, 2 runs (74 atoms): 125 to 180 s each on 16 vCPUs (AMD EPYC).", "HSE06+D3(BJ) single point of a cluster on its slab, with the search for lower states, in the DFT code (74 atoms): 48 s on one H100.", "r²SCAN+rVV10 single points of a cluster lifted off its slab, with the search for lower states, in the DFT code, 2 runs (2 atoms): 119 to 126 s each on 8 vCPUs (AMD EPYC).", "HSE06+D3(BJ) single point of a cluster on its slab, with the search for lower states, in the DFT code, 2 runs (73 to 74 atoms): 35 to 41 s each on one H200.", "r²SCAN+rVV10 relaxation of a clean slab (72 atoms): 71 s on 16 vCPUs (AMD EPYC).", "test of whether clusters break a slab's bonds, on the learned potential PET-MAD-S v1.6.0 (76 atoms): 143 s on 4 vCPUs (AMD EPYC).", "test of whether clusters break a slab's bonds, on the learned potential PET-OMat-S v1.0.0 (76 atoms): 100 s on 4 vCPUs (AMD EPYC).", "drawing of a cluster's random starts, 14 runs (73 to 78 atoms): 1 to 3 s each on 4 vCPUs (AMD EPYC).", "PBEsol relaxation of a clean slab, 2 runs (72 atoms): 16 to 53 s each on 16 vCPUs (AMD EPYC).", "PBEsol points that relax a cluster, with the search for lower states (first steps chosen on PET-OMat-S v1.0.0, corrected to them), in the DFT code (73 atoms): 182 s on 16 vCPUs (AMD EPYC).", "rev-vdW-DF2 relaxation of a clean slab, 2 runs (72 atoms): 32 to 65 s each on 16 vCPUs (AMD EPYC).", "rev-vdW-DF2 points that relax a cluster, with the search for lower states (first steps chosen on PET-OMat-S v1.0.0, corrected to them), in the DFT code (73 atoms): 205 s on 16 vCPUs (AMD EPYC).", "r²SCAN+rVV10 points that relax a cluster, with the search for lower states, in the DFT code (73 atoms): 28 s on one H100.", "r²SCAN+rVV10 single point of a clean slab, with the search for lower states, in the DFT code (72 atoms): 67 s on 16 vCPUs (AMD EPYC).", "r²SCAN+rVV10 states of a free atom in the DFT code (1 atoms): 32 s on 8 vCPUs (AMD EPYC).", "r²SCAN+rVV10 relaxation of a bulk metal in the DFT code (1 atoms): 11 s on 8 vCPUs (AMD EPYC).", "r²SCAN+rVV10 single point of a clean slab, for its band edges, in the DFT code (72 atoms): 10 s on one H200.", "PBEsol single point of a clean slab, with the search for lower states, in the DFT code (72 atoms): 50 s on 16 vCPUs (AMD EPYC).", "PBEsol states of a free atom in the DFT code (1 atoms): 13 s on 8 vCPUs (AMD EPYC).", "PBEsol relaxation of a bulk metal in the DFT code (1 atoms): 8 s on 8 vCPUs (AMD EPYC).", "rev-vdW-DF2 single point of a clean slab, with the search for lower states, in the DFT code (72 atoms): 58 s on 16 vCPUs (AMD EPYC).", "rev-vdW-DF2 states of a free atom in the DFT code (1 atoms): 24 s on 8 vCPUs (AMD EPYC).", "rev-vdW-DF2 relaxation of a bulk metal in the DFT code (1 atoms): 8 s on 8 vCPUs (AMD EPYC).", "HSE06+D3(BJ) single point of a clean slab, with the search for lower states, in the DFT code (72 atoms): 29 s on one H100.", "HSE06+D3(BJ) states of a free atom in the DFT code (1 atoms): 25 s on 8 vCPUs (AMD EPYC).", "HSE06+D3(BJ) single point of a clean slab, for its band edges, in the DFT code (72 atoms): 12 s on one H200."]}